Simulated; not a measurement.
{"material": "P6₃/mmc NiSb(10-10) on P4₂/mnm NiF₂(110)", "family": "metals on semiconductors and insulators", "design": {"substrate": "NiF2", "film": "NiSb", "fit": 1}, "method": "One abrupt interface between two stoichiometric slabs in vacuum, at 0 K, with the film strained to the substrate. Indices are on the axes of each space group's standard setting. Each crystal was relaxed beforehand in r²SCAN+rVV10 in VASP. The learned potential PET-MAD ranked its faces and endings, and with D3 chose the arrangement, and but for magnetic metals and some other magnets set the film's thinning and inner displacements and each slab's far face, which DFT holds as they are. r²SCAN+rVV10 in our DFT code (PAW, 480 eV, dipole correction) relaxed up to 6 Å on each side of the interface, and the same atoms of each slab alone, for up to three pairs of endings. The values are those of the pair with the highest work of separation less the cost of its two cuts, which is the potential's less what the bare slabs gain in DFT. Band edges are those of the unstrained bulk crystals in HSE06, plus any spin–orbit shift from r²SCAN in VASP, lined up by the atoms' potentials in each slab's middle, and followed to the interface along any field there.", "check_against_measurements": {"summary": "The barriers were compared with published measurements on 249 pairs, whatever face was measured and with a pair's two barriers related by its measured gap, and were 0.45 eV off for electrons and 0.53 for holes (root mean square), with the largest misses on wide gaps. Their differences between two substrates under one metal beat predicting none, though for electrons only narrowly without the gaps of over 5 eV, but those between two metals on one substrate didn't: they were 0.44 eV off against 0.38, though 70% of those measured at 0.2 eV or more had the right sign. The works were compared with those of 62 pairs, mostly from liquid drops on ceramics or glass and then raised by 28% (the median by which the solid metals' calculated surface energies exceed their liquids' measured surface tensions), and were 0.76 J/m² too high on average, most of all on nitrides, SiC and diamond, and their differences were worse than predicting none (1.04 against 0.54 J/m²). The dipole is unchecked. Where two metals' barriers were calculated to differ by 0.65 eV or more, the measured difference was typically a third of that, so a ranking of metals is the calculation's, and may not hold in real contacts. The 25 electron barriers that were calculated at 0.6 eV or less, with 1.5 eV or more for holes, were 0.5 eV too low on average. About a fifth of the library was added after this comparison: most of its magnets, ordered alloys and semimetals, every crystal of over 24 atoms, and those with Pr, Nd or a noble gas. Eleven electron barriers with those metals, seven of them Cr's, were then 0.77 eV off, or 0.43 without Cr on BN, which was 2.2 eV too low. Three more were stopped unfinished.", "properties": {"electron barrier": {"bar": "missed, with an error in a change of substrate of 0.63 eV, against a bar of 0.40 and 1.31 for predicting no change", "least_change_taken_as_resolved": "0.65 eV"}, "hole barrier": {"bar": "missed, with an error in a change of substrate of 0.80 eV, against a bar of 0.40 and 1.71 for predicting no change", "least_change_taken_as_resolved": "0.8 eV"}}, "failed": {"a barrier's change between two metals on one substrate": "an error of 0.44 eV, against a bar of 0.40 and 0.38 for predicting no change", "work of separation": "an error in a change of 1.04 J/m², against a bar of 0.45 and 0.54 for predicting no change"}}, "known_limit": "Against measurements of liquid metals on crystals with a gap, this method's works of separation did worse than predicting no change. They are those of ideal, clean faces, and can be many times the measured ones, above all on diamond, SiC and nitrides.", "warnings": ["HSE06 can miss a magnet's gap by over 1 eV. It makes those of iron(III)'s and chromium(III)'s oxides too wide, and those of manganese(II)'s compounds too narrow.", "Nothing tests how far the two crystals would react in time, or whether this interface could be grown. Other faces, endings or oxygen contents can give very different values."], "substrate": {"formula": "NiF2", "space_group": "P4_2/mnm", "lattice_lengths_A": [4.618, 4.618, 3.058], "face": "(110)", "cells_in_the_ending": 1, "outer_planes_before_relaxing": "F, Ni₂F₂ at 1.3 Å, F at 2.6 Å", "on_the_relaxed_bare_face": "each element's outermost atom lies at a depth of 0.0 Å for F and 1.2 Å for Ni", "space_group_note": "The group is that without the spins. The cell was relaxed in a magnetic order of lower symmetry.", "hse06_gap_eV": 5.99, "r2scan_rvv10_gap_without_spin_orbit_coupling_eV": 3.04, "spin_orbit_coupling_included": false, "bare_ionisation_energy_eV": 9.37, "bare_electron_affinity_eV": 3.38}, "film": {"formula": "NiSb", "space_group": "P6_3/mmc", "lattice_lengths_A": [3.915, 3.915, 5.102], "face": "(10-10)", "cells_in_the_ending": 1, "outer_planes_before_relaxing": "Sb, Ni₂ at 1.1 Å, Sb at 2.3 Å", "on_the_relaxed_bare_face": "each element's outermost atom lies at a depth of 0.0 Å for Sb and 1.2 Å for Ni", "note": "The lattice lengths are the unstrained crystal's, and the bare levels the strained film's.", "bare_work_function_eV": 4.78}, "fit": "3 cells of NiSb(10-10) on 3 of NiF₂(110), with [1-21-3] along [1-10], in 59.9 Å² and 156 atoms; the film is strained by +4.3% and −4.1% in the plane and +0.2% along its normal", "values": {"electron_barrier_eV": 2.55, "hole_barrier_eV": 3.43, "work_of_separation_J_per_m2": 0.5, "shortest_distance_across_A": 2.2, "interface_dipole_eV": -1.15}, "standard_errors": {}, "definitions": {"electron_barrier_eV": "The substrate's conduction edge less the Fermi level.", "hole_barrier_eV": "The Fermi level less the substrate's valence edge.", "work_of_separation_J_per_m2": "The energy to part the interface into two relaxed slabs, with the film still strained.", "shortest_distance_across_A": "The shortest distance between an atom of the substrate and one of the film.", "interface_dipole_eV": "How far joining raises the film's levels against the substrate's, from where a common vacuum level puts them."}, "search": ["the learned potential PET-MAD, with D3's dispersion, relaxed 32 placings, and has a work of separation of 0.36 J/m² for this one", "NiF₂ ends, before relaxing and in one cell of its face, in F, Ni₂F₂ at 1.3 Å, F at 2.6 Å", "NiSb ends, before relaxing and in one cell of its face, in Sb, Ni₂ at 1.1 Å, Sb at 2.3 Å", "the potential has no spin, and was given Mg in place of Ni"], "other_endings": [], "bonding": "shortest distance across 2.20 Å (Sb–F, the film's atom first); contacts within 1.17 times their covalent radii and 0.7 Å of both atoms' shortest: Sb–F 1.7 per nm² at 2.20 Å, Sb–Ni 3.3 per nm² at 2.93 Å", "magnetism": ["bulk NiF₂ is antiferromagnetic, with 1.7 µB on Ni, which came lowest from 7 collinear starts in VASP's r²SCAN before it was relaxed, by 14 meV for each magnetic atom; longer and non-collinear orders weren't tried, and the real crystal's may differ", "in our DFT code's spheres, which differ from VASP's, its magnetic atoms nearest the interface have 1.6 to 1.7 µB on Ni, against 1.7 µB on Ni at the bare face; inside the slab they have 1.7 µB on Ni", "NiF₂'s cells are counted as magnetic ones, and its slab's moments needn't cancel", "with spins started as in the bulk, the joined cell has −0.5 µB, and its parts 0.0"], "moments_of_the_structures_atoms_bohr_magnetons": [-0.09, 1.66, -1.68, 0.04, 0.04, -0.02, -0.02, 1.7, -1.69, 0.03, 0.03, -0.04, -0.04, 1.7, -1.7, 0.04, 0.04, -0.03, -0.04, 1.7, -1.7, 0.04, 0.04, -0.04, -0.04, 1.7, -1.7, 0.04, 0.04, -0.04, -0.03, 1.6, -1.7, 0.03, 0.03, -0.08, -0.09, 1.66, -1.68, 0.04, 0.04, -0.02, -0.02, 1.7, -1.69, 0.03, 0.03, -0.04, -0.04, 1.7, -1.7, 0.04, 0.04, -0.03, -0.04, 1.7, -1.7, 0.04, 0.04, -0.04, -0.04, 1.7, -1.7, 0.04, 0.04, -0.04, -0.03, 1.6, -1.69, 0.03, 0.03, -0.09, -0.09, 1.66, -1.68, 0.04, 0.04, -0.02, -0.02, 1.7, -1.69, 0.03, 0.03, -0.04, -0.04, 1.7, -1.7, 0.04, 0.04, -0.03, -0.04, 1.7, -1.7, 0.04, 0.04, -0.04, -0.03, 1.7, -1.7, 0.04, 0.04, -0.01, -0.03, 1.65, -1.69, 0.03, 0.03, -0.06, -0.02, -0.1, -0.1, -0.0, -0.0, 0.0, -0.0, -0.0, -0.0, 0.0, 0.01, -0.0, 0.01, 0.08, 0.08, 0.01, -0.02, -0.09, -0.09, -0.0, 0.0, -0.0, 0.0, 0.0, 0.0, 0.01, 0.01, -0.0, 0.0, 0.05, 0.07, 0.02, -0.02, -0.1, -0.1, -0.0, -0.0, -0.0, -0.0, 0.0, 0.0, 0.01, 0.0, -0.0, 0.01, 0.07, 0.05, 0.02], "structure": {"cell_A": [[0.0, 6.531, 0.0], [-9.173, 0.0, 0.0], [0.0, 0.0, 48.0]], "symbols": "F Ni Ni F F F F Ni Ni F F F F Ni Ni F F F F Ni Ni F F F F Ni Ni F F F F Ni Ni F F F F Ni Ni F F F F Ni Ni F F F F Ni Ni F F F F Ni Ni F F F F Ni Ni F F F F Ni Ni F F F F Ni Ni F F F F Ni Ni F F F F Ni Ni F F F F Ni Ni F F F F Ni Ni F F F F Ni Ni F F F Sb Ni Ni Sb Sb Ni Ni Sb Sb Ni Ni Sb Sb Ni Ni Sb Sb Ni Ni Sb Sb Ni Ni Sb Sb Ni Ni Sb Sb Ni Ni Sb Sb Ni Ni Sb Sb Ni Ni Sb Sb Ni Ni Sb Sb Ni Ni Sb", "substrate_atoms": 108, "positions_from_the_learned_potential_A": [[-6.12, 0.0, 7.42], [-6.12, 3.27, 8.81], [-4.59, 6.53, 8.56], [-4.59, 2.04, 8.6], [-4.59, 4.5, 8.6], [-6.11, 6.53, 9.96], [-6.12, 3.27, 10.71], [-6.12, 6.53, 11.93], [-4.59, 3.26, 12.0], [-4.59, 5.24, 11.97], [-4.59, 1.29, 11.96], [-6.12, 3.27, 13.25], [-6.12, 0.0, 13.94], [-6.12, 3.27, 15.23], [-4.59, 0.0, 15.23], [-4.59, 1.98, 15.23], [-4.59, 4.55, 15.23], [-6.12, 0.0, 16.51], [-6.12, 3.27, 17.2], [-6.12, 0.0, 18.49], [-4.59, 3.27, 18.49], [-4.59, 5.24, 18.49], [-4.59, 1.29, 18.49], [-6.12, 3.27, 19.78], [-6.12, 0.0, 20.47], [-6.11, 3.27, 21.75], [-4.59, 0.0, 21.75], [-4.59, 1.97, 21.76], [-4.59, 4.56, 21.76], [-6.13, 0.0, 23.05], [-6.09, 3.28, 23.73], [-6.12, 0.04, 25.01], [-4.59, 3.27, 25.13], [-4.61, 5.28, 25.09], [-4.56, 1.26, 25.08], [-6.15, 3.29, 26.26], [-3.06, 0.0, 7.42], [-3.06, 3.27, 8.81], [-1.53, 6.53, 8.56], [-1.53, 2.04, 8.6], [-1.53, 4.5, 8.6], [-3.06, 6.53, 9.96], [-3.06, 3.27, 10.71], [-3.06, 6.53, 11.93], [-1.53, 3.26, 12.0], [-1.53, 5.24, 11.97], [-1.53, 1.29, 11.96], [-3.06, 3.27, 13.25], [-3.06, 0.0, 13.94], [-3.06, 3.27, 15.23], [-1.53, 0.0, 15.23], [-1.53, 1.98, 15.23], [-1.53, 4.55, 15.23], [-3.06, 0.0, 16.51], [-3.06, 3.27, 17.2], [-3.06, 0.0, 18.49], [-1.53, 3.27, 18.49], [-1.53, 5.24, 18.49], [-1.53, 1.29, 18.49], [-3.06, 3.27, 19.78], [-3.06, 0.0, 20.47], [-3.06, 3.27, 21.75], [-1.54, 6.53, 21.71], [-1.53, 1.97, 21.77], [-1.53, 4.56, 21.76], [-3.04, 6.53, 23.05], [-3.08, 3.27, 23.73], [-3.05, 6.5, 25.01], [-1.57, 3.25, 25.01], [-1.48, 5.26, 25.05], [-1.5, 1.24, 25.12], [-3.02, 3.25, 26.26], [-0.0, 0.0, 7.42], [-0.0, 3.27, 8.81], [-7.64, 6.53, 8.56], [-7.65, 2.04, 8.6], [-7.64, 4.5, 8.6], [-9.17, 6.53, 9.96], [-0.0, 3.27, 10.71], [-9.17, 6.53, 11.93], [-7.64, 3.26, 12.0], [-7.64, 5.24, 11.97], [-7.64, 1.29, 11.96], [0.0, 3.27, 13.25], [0.0, 0.0, 13.94], [0.0, 3.27, 15.23], [-7.64, 0.0, 15.23], [-7.64, 1.98, 15.23], [-7.64, 4.55, 15.23], [0.0, 0.0, 16.51], [0.0, 3.27, 17.2], [0.0, 0.0, 18.49], [-7.64, 3.27, 18.49], [-7.64, 5.24, 18.49], [-7.64, 1.29, 18.49], [0.0, 3.27, 19.78], [0.0, 0.0, 20.47], [-9.17, 3.27, 21.75], [-7.63, 0.0, 21.71], [-7.64, 1.98, 21.77], [-7.64, 4.56, 21.77], [-9.17, 6.53, 22.97], [-9.17, 3.27, 23.73], [-9.17, 0.0, 24.85], [-7.6, 3.29, 25.01], [-7.67, 5.31, 25.13], [-7.69, 1.28, 25.04], [-9.17, 3.26, 26.22], [-9.17, 0.02, 40.58], [-2.26, 0.07, 39.35], [-0.8, 2.16, 39.36], [-1.53, 4.38, 38.41], [-1.53, 1.11, 37.18], [-3.83, 1.1, 36.09], [-2.29, 3.3, 36.09], [-9.17, 3.29, 34.94], [-9.17, 0.02, 33.86], [-2.28, 0.05, 32.7], [-0.78, 2.2, 32.71], [-1.52, 4.4, 31.61], [-1.61, 1.12, 30.38], [-0.76, 5.47, 29.42], [-8.42, 1.11, 29.43], [-9.17, 3.29, 28.48], [-3.06, 2.2, 40.58], [-5.32, 2.24, 39.35], [-3.86, 4.34, 39.36], [-4.59, 0.02, 38.41], [-4.59, 3.29, 37.18], [-6.89, 3.28, 36.09], [-5.34, 5.48, 36.09], [-3.06, 5.47, 34.94], [-3.06, 2.2, 33.86], [-5.35, 2.21, 32.72], [-3.82, 4.37, 32.72], [-4.59, 0.02, 31.63], [-4.58, 3.29, 30.48], [-3.97, 1.13, 29.44], [-2.33, 3.43, 29.4], [-2.98, 5.68, 28.18], [-6.11, 4.38, 40.58], [-8.38, 4.42, 39.35], [-6.91, 6.51, 39.36], [-7.64, 2.2, 38.41], [-7.64, 5.47, 37.18], [-0.77, 5.46, 36.09], [-8.4, 1.12, 36.09], [-6.12, 1.11, 34.94], [-6.12, 4.38, 33.86], [-8.4, 4.38, 32.71], [-6.89, 0.0, 32.7], [-7.65, 2.18, 31.61], [-7.57, 5.45, 30.38], [-6.84, 3.14, 29.4], [-5.21, 5.44, 29.44], [-6.2, 0.89, 28.18]], "relaxed_positions_A": [[-6.12, 0.0, 7.42], [-6.12, 3.27, 8.81], [-4.59, 6.53, 8.56], [-4.59, 2.04, 8.6], [-4.59, 4.5, 8.6], [-6.11, 6.53, 9.96], [-6.12, 3.27, 10.71], [-6.12, 6.53, 11.93], [-4.59, 3.26, 12.0], [-4.59, 5.24, 11.97], [-4.59, 1.29, 11.96], [-6.12, 3.27, 13.25], [-6.12, 0.0, 13.94], [-6.12, 3.27, 15.23], [-4.59, 0.0, 15.23], [-4.59, 1.98, 15.23], [-4.59, 4.55, 15.23], [-6.12, 0.0, 16.51], [-6.12, 3.27, 17.2], [-6.12, 0.0, 18.49], [-4.59, 3.27, 18.49], [-4.59, 5.24, 18.49], [-4.59, 1.29, 18.49], [-6.12, 3.27, 19.78], [-6.12, 0.0, 20.47], [-6.11, 3.27, 21.76], [-4.59, 0.0, 21.8], [-4.59, 1.98, 21.76], [-4.59, 4.56, 21.75], [-6.12, 0.0, 23.11], [-6.08, 3.28, 23.74], [-6.12, 0.07, 25.17], [-4.59, 3.27, 25.12], [-4.63, 5.27, 25.14], [-4.54, 1.27, 25.13], [-6.16, 3.28, 26.31], [-3.06, 0.0, 7.42], [-3.06, 3.27, 8.81], [-1.53, 6.53, 8.56], [-1.53, 2.04, 8.6], [-1.53, 4.5, 8.6], [-3.06, 6.53, 9.96], [-3.06, 3.27, 10.71], [-3.06, 6.53, 11.93], [-1.53, 3.26, 12.0], [-1.53, 5.24, 11.97], [-1.53, 1.29, 11.96], [-3.06, 3.27, 13.25], [-3.06, 0.0, 13.94], [-3.06, 3.27, 15.23], [-1.53, 0.0, 15.23], [-1.53, 1.98, 15.23], [-1.53, 4.55, 15.23], [-3.06, 0.0, 16.51], [-3.06, 3.27, 17.2], [-3.06, 0.0, 18.49], [-1.53, 3.27, 18.49], [-1.53, 5.24, 18.49], [-1.53, 1.29, 18.49], [-3.06, 3.27, 19.78], [-3.06, 0.0, 20.47], [-3.07, 3.27, 21.76], [-1.55, 6.53, 21.76], [-1.54, 1.97, 21.77], [-1.54, 4.55, 21.77], [-3.05, 6.54, 23.11], [-3.1, 3.27, 23.74], [-3.05, 6.48, 25.17], [-1.58, 3.24, 24.99], [-1.48, 5.24, 25.04], [-1.52, 1.24, 25.13], [-3.02, 3.25, 26.31], [-0.0, 0.0, 7.42], [-0.0, 3.27, 8.81], [-7.64, 6.53, 8.56], [-7.65, 2.04, 8.6], [-7.64, 4.5, 8.6], [-9.17, 6.53, 9.96], [-0.0, 3.27, 10.71], [-9.17, 6.53, 11.93], [-7.64, 3.26, 12.0], [-7.64, 5.24, 11.97], [-7.64, 1.29, 11.96], [0.0, 3.27, 13.25], [0.0, 0.0, 13.94], [0.0, 3.27, 15.23], [-7.64, 0.0, 15.23], [-7.64, 1.98, 15.23], [-7.64, 4.55, 15.23], [0.0, 0.0, 16.51], [0.0, 3.27, 17.2], [0.0, 0.0, 18.49], [-7.64, 3.27, 18.49], [-7.64, 5.24, 18.49], [-7.64, 1.29, 18.49], [0.0, 3.27, 19.78], [0.0, 0.0, 20.47], [-9.18, 3.27, 21.75], [-7.63, 0.01, 21.76], [-7.64, 1.98, 21.77], [-7.64, 4.56, 21.77], [-9.17, 6.53, 23.04], [-9.17, 3.28, 23.72], [-9.17, 0.01, 24.97], [-7.6, 3.3, 24.99], [-7.65, 5.31, 25.14], [-7.69, 1.3, 25.03], [-9.18, 3.27, 26.2], [-9.17, 0.02, 40.5], [-2.26, 0.06, 39.27], [-0.8, 2.16, 39.28], [-1.53, 4.38, 38.33], [-1.53, 1.11, 37.1], [-3.83, 1.1, 36.01], [-2.29, 3.3, 36.01], [-9.17, 3.29, 34.86], [-9.17, 0.02, 33.78], [-2.3, 0.05, 32.62], [-0.78, 2.21, 32.64], [-1.52, 4.41, 31.52], [-1.61, 1.16, 30.26], [-0.77, 5.48, 29.32], [-8.41, 1.09, 29.32], [-9.17, 3.29, 28.4], [-3.06, 2.2, 40.5], [-5.32, 2.24, 39.27], [-3.86, 4.33, 39.28], [-4.59, 0.02, 38.33], [-4.59, 3.29, 37.1], [-6.89, 3.28, 36.01], [-5.34, 5.47, 36.01], [-3.06, 5.46, 34.86], [-3.06, 2.2, 33.78], [-5.36, 2.19, 32.65], [-3.81, 4.38, 32.65], [-4.59, 0.02, 31.51], [-4.59, 3.29, 30.42], [-4.0, 1.15, 29.32], [-2.36, 3.48, 29.3], [-2.97, 5.76, 28.01], [-6.12, 4.37, 40.5], [-8.38, 4.42, 39.27], [-6.92, 6.51, 39.28], [-7.65, 2.2, 38.33], [-7.65, 5.46, 37.1], [-0.77, 5.45, 36.01], [-8.4, 1.12, 36.01], [-6.12, 1.11, 34.86], [-6.12, 4.38, 33.78], [-8.39, 4.37, 32.64], [-6.88, -0.01, 32.62], [-7.66, 2.16, 31.52], [-7.56, 5.41, 30.26], [-6.82, 3.09, 29.3], [-5.18, 5.42, 29.33], [-6.21, 0.81, 28.01]], "largest_force_eV_per_A": 0.04}, "run_times": ["structure search with the learned potential PET-MAD and D3 (156 atoms): 396 s on 16 vCPUs (AMD EPYC).", "r²SCAN+rVV10 potentials and edges of a bulk crystal in our DFT code (6 atoms): 6 s on 16 vCPUs (AMD EPYC).", "HSE06 band edges of a bulk crystal in our DFT code (6 atoms): 16 s on 16 vCPUs (Intel Xeon).", "r²SCAN+rVV10 relaxation of a slab in our DFT code, 4 runs (48 to 156 atoms): 118 to 3,994 s each on 16 vCPUs (AMD EPYC, Intel Xeon).", "r²SCAN+rVV10 single point of a slab in our DFT code (156 atoms): 526 s on 60 vCPUs (Intel Xeon).", "r²SCAN+rVV10 single point of a slab in our DFT code, 2 runs (48 to 108 atoms): 92 to 270 s each on 16 vCPUs (AMD EPYC, Intel Xeon)."]}